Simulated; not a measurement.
{"property": "local vibrational modes of a defect", "host": "β-Ga₂O₃", "formula": "Ga2O3", "defect": "Hf on a site of Ga paired with an interstitial H", "symbol": "Hf_Ga–H_i", "charge": "0", "space_group_of_the_host": "C2/m", "series": ["Local modes of an interstitial H paired with another defect, in β-Ga₂O₃", "Local modes of Hf_Ga–H_i in β-Ga₂O₃, by charge", "Local modes of Hf_Ga–H_i(0) across hosts"], "method": "Every value is calculated by DFT, and not measured, in the plane-wave PAW program VASP 6.6.1, and is in the meta-GGA r²SCAN unless it's under another method's name. The cell has 170 sites, on the lattice of r²SCAN in our DFT code, with one mean-value k-point, a cutoff of 500 eV and the PAW files Ga_d_GW, H_GW, Hf_sv_GW and O_GW_new. Each run began with a rough one in PBEsol. The form and spin that it starts from were the lowest at this charge in HSE06, in a search of many sites, shapes and spins in our DFT code, on an earlier build, in which this charge is stable for some Fermi levels. That leaves out states whose carrier spreads into the host's bands. Such a search misses a lower form in about 4% of cases. r²SCAN relaxed that start, and moved the light atom (H#1) by ±0.02 Å along three axes. The other force constants began as the perfect supercell's in r²SCAN, with guessed springs for new bonds. Those that a local mode needs were then calculated, by further moves along it, until at least 95% of it lay along calculated moves. That analysis is by our own code. To compare methods, r²SCAN, the screened hybrid HSE06 and the GGAs PBEsol and RPBE were each set to relax the defect in a cell of 80 sites with one k-point, and to move it there along the highest of those modes, up to three (only the highest of a degenerate set), allowing for a small change in their shape. All keep that one lattice. Each method's own would change its values. There is no dispersion term, spin–orbit coupling, temperature or zero-point expansion of the lattice.", "lab_check": "For modes of H, r²SCAN passed a check against 43 measured lines, mostly stretches, in Si, Ge, III–V and II–VI compounds and oxides. Taking the anharmonic fundamental where one is given, it was 3.3% off on average and 12% at worst, and its changes between defects in one host were 15% off, with the right sign in all 61 that were over 3%. Ten of those stretches have only a harmonic value, which was 5% too high on average. With the same anharmonic shifts, HSE06 was about 4% off (mostly too high), PBEsol 6% (mostly too low) and RPBE 3%. Over both H and heavier atoms, 45 isotope shifts were 4.6% off. Most of the measured lines were read in abstracts, reviews and tables, and no mode in a gap of the host's bands was among them.", "known_error": "Most defects' modes in such crystals differ by under 3% between this cell and a smaller one. But among those for which the smaller was given up, as here, they differed by up to 15%, and no cell larger than this one was tried. Harder PAW files at 950 eV changed 115 defects' modes by 0.5% on average and 7% at most. Moving every atom changed three defects' by at most 0.2%. A mode near a band's edge can count as local in one cell and not in another, and one can be missed if it's weakly localised, above all in a gap, or if it lies mostly on a displaced neighbour. Under 1,000 cm⁻¹ HSE06's values, which come from its forces, are now and then rough. ", "definitions": "A local mode here lies outside the perfect crystal's phonon bands (over 1% above their top, or in a gap and 2.5% clear of them), and has at least 30% of its kinetic energy on the light atoms and their neighbours. The defect's other atoms may have modes of their own, which are given apart, and only where they were calculated and lie over 2% above the bands. The point group is that of the atoms within about 3 Å of the defect, to 0.05 Å. Modes that it makes degenerate are given as one, at their mean, since the cell's shape and its k-points can split them, and can lower the point group too. Wavenumbers are harmonic unless they're called anharmonic, and are for each element's commonest isotope. Whether a mode shows in infrared absorption or Raman scattering isn't calculated. A light atom's force constants and own wavenumbers are with every other atom held, along its three principal axes, and aren't lines of a spectrum. Its quartiles are those of the wavenumbers among which its kinetic energy along that axis is shared once all atoms move. Inside the host's bands these are rough, since they rest mostly on the perfect crystal's force constants, and are no sharp lines. A small v is a vacancy.", "notes": ["A smaller cell, of 80 sites, was tried first and given up. A light atom's bond came out 1.2% off the search's."], "structure_in_r²SCAN": {"shape": "One H lies between the sites, with 2 Ga at 1.83 Å, 1 Hf at 2.04 Å and 2 O at 2.14 Å. One Hf lies on a 6-fold site of Ga, with 1 H at 2.04 Å and 6 O at 2.04 to 2.26 Å. Those two atoms are 2.04 Å apart.", "point_group": "Cs", "atoms_Å": {"H#1": "0.000 0.000 0.000", "Ga#2": "-0.829 -1.448 -0.750", "Ga#3": "-0.831 1.450 -0.751", "Hf#4": "-0.637 0.001 1.936", "O#5": "-0.407 -1.816 1.047", "O#6": "-0.408 1.817 1.046", "O#7": "2.197 0.005 -0.182", "O#8": "-1.978 0.001 -1.085"}, "largest_force_left_eV/Å": 0.008}, "electrons_in_r²SCAN": {"net_spin_μB": 0, "least_gap_within_one_spin_at_the_k_point_eV": 2.79, "energies_of_other_net_spins_above_it_unrelaxed_with_80_sites_and_one_k_point_eV": {"2 μB": 3.54}}, "top_of_the_host's_phonon_bands_in_r²SCAN": "809 cm⁻¹, from the force constants of a perfect cell of 170 sites. Those lack the long-range field of the longest longitudinal optical waves, which may lie higher, or in a gap. Without that field a gap among the optical bands can also close, and a mode in it then isn't listed.", "local_modes": [{"r²SCAN_wavenumber_cm⁻¹": 1538, "degeneracy": 1, "lies": "90% above the host's phonon bands", "shares_of_its_kinetic_energy": {"H#1": 0.95, "O#5": 0.02, "O#6": 0.02}, "moves_for_a_longest_of_1": {"H#1": "0.00 1.00 0.00"}, "changes_of_bonds_with_those_moves": {"H#1–Ga#2": 0.79, "H#1–Ga#3": -0.79, "H#1–O#5": 0.89, "H#1–O#6": -0.89}, "isotopes_in_r²SCAN": [{"change": "D in place of H at H#1", "wavenumber_cm⁻¹": 1117, "shift_cm⁻¹": -420.4, "ratio_of_H's_to_D's": 1.376}], "by_method_with_80_sites_and_one_k_point_cm⁻¹": {"r²SCAN": 1546, "HSE06": 1525, "PBEsol": 1465, "RPBE": 1533}, "methods'_range_as_%_of_their_mean": 5.4}, {"r²SCAN_wavenumber_cm⁻¹": 1297, "degeneracy": 1, "lies": "60% above the host's phonon bands", "shares_of_its_kinetic_energy": {"H#1": 0.93, "O#8": 0.05}, "moves_for_a_longest_of_1": {"H#1": "0.65 0.00 0.76", "O#8": "-0.05 0.00 -0.02"}, "changes_of_bonds_with_those_moves": {"H#1–Ga#2": 0.61, "H#1–Ga#3": 0.61, "H#1–Hf#4": -0.52, "H#1–O#5": -0.26, "H#1–O#6": -0.26, "H#1–O#7": -0.59, "H#1–O#8": 0.99}, "isotopes_in_r²SCAN": [{"change": "D in place of H at H#1", "wavenumber_cm⁻¹": 961, "shift_cm⁻¹": -336.1, "ratio_of_H's_to_D's": 1.35}, {"change": "¹⁸O in place of ¹⁶O at O#8", "wavenumber_cm⁻¹": 1293, "shift_cm⁻¹": -3.3}], "by_method_with_80_sites_and_one_k_point_cm⁻¹": {"r²SCAN": 1307, "HSE06": 1276, "PBEsol": 1234, "RPBE": 1305}, "methods'_range_as_%_of_their_mean": 5.7}, {"r²SCAN_wavenumber_cm⁻¹": 1148, "degeneracy": 1, "lies": "42% above the host's phonon bands", "shares_of_its_kinetic_energy": {"H#1": 0.95}, "moves_for_a_longest_of_1": {"H#1": "-0.78 0.00 0.63"}, "changes_of_bonds_with_those_moves": {"H#1–Hf#4": -0.84, "H#1–O#5": -0.48, "H#1–O#6": -0.48, "H#1–O#7": 0.84, "H#1–O#8": -0.38}, "isotopes_in_r²SCAN": [{"change": "D in place of H at H#1", "wavenumber_cm⁻¹": 844, "shift_cm⁻¹": -304.5, "ratio_of_H's_to_D's": 1.361}], "by_method_with_80_sites_and_one_k_point_cm⁻¹": {"r²SCAN": 1147, "HSE06": 1156, "PBEsol": 1099, "RPBE": 1124}, "methods'_range_as_%_of_their_mean": 5.0}], "light_atoms_in_r²SCAN": [{"atom": "H#1", "neighbours_Å": {"Ga#2": 1.829, "Ga#3": 1.832, "Hf#4": 2.038, "O#5": 2.136, "O#6": 2.136, "O#7": 2.205, "O#8": 2.256}, "principal_axes": [{"axis": "0.00 -1.00 0.00", "force_constant_eV/Å²": 8.43, "own_wavenumber_cm⁻¹": 1508, "quartiles_cm⁻¹": [1540, 1540, 1540]}, {"axis": "0.70 0.00 0.72", "force_constant_eV/Å²": 5.89, "own_wavenumber_cm⁻¹": 1261, "quartiles_cm⁻¹": [1300, 1300, 1300]}, {"axis": "0.72 0.00 -0.70", "force_constant_eV/Å²": 4.68, "own_wavenumber_cm⁻¹": 1123, "quartiles_cm⁻¹": [1150, 1150, 1150]}], "harmonic_zero_point_energy_saved_by_D_meV": 70}], "bonds_by_method_with_80_sites_and_one_k_point_Å": {"mean from H#1 to Ga#2 and Ga#3": {"r²SCAN": 1.826, "HSE06": 1.85, "PBEsol": 1.846, "RPBE": 1.825}}, "host_crystal": {"primitive_cell_Å": ["0.0000 3.0398 0.0000", "-1.3888 0.0000 5.6410", "6.1283 -1.5199 0.0022"], "supercell_matrices": {"170 sites": [[-2, -2, -1], [-4, 1, 0], [1, -1, -2]], "80 sites": [[-1, 1, -1], [2, 0, -1], [-3, -1, -1]]}}, "run_times": ["r²SCAN relaxation, force constants and local modes, in VASP, in the small cell (81 atoms): 3,166 s on 16 vCPUs (AMD EPYC).", "r²SCAN relaxation, force constants and local modes, in VASP, in the main cell (171 atoms): 8,823 s on 32 vCPUs (AMD EPYC).", "r²SCAN relaxation and displacements, in VASP, in the small cell (81 atoms): 2,060 s on 16 vCPUs (AMD EPYC).", "HSE06 relaxation and displacements, in VASP, in the small cell (81 atoms): 4,948 s on 32 vCPUs (AMD EPYC).", "PBEsol relaxation and displacements, in VASP, in the small cell (81 atoms): 890 s on 16 vCPUs (AMD EPYC).", "RPBE relaxation and displacements, in VASP, in the small cell (81 atoms): 746 s on 16 vCPUs (AMD EPYC).", "r²SCAN single point at another spin, in VASP, in the small cell (81 atoms): 206 s on 16 vCPUs (AMD EPYC)."]}